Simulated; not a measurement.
{"formula": "Cs3LiTi7O16", "space_group": "P1", "property": "band gap", "method": {"name": "HSE06, without phonons or spin–orbit coupling, but for the values that name the coupling", "program": "dft"}, "notes": ["HSE06's band edges were sought on its k-mesh, at points where the ground state's bands lie at or near their edges, and where its own levels pointed to a narrower gap. So a place that symmetry doesn't fix is usually taken from those bands, and is only rough.", "Coordinates of k are in the reciprocal axes of the conventional cell."], "caution": "The crystal's structure or ground state is in some doubt; see the notes after the results.", "structure": {"cell": {"a": 7.06, "b": 7.089, "c": 8.819, "alpha": 103.73, "beta": 89.93, "gamma": 114.7}, "sites": [["Cs", "1a", 0, 0, 0], ["Cs", "1a", 0.311, 0.6888, 1.0077], ["Cs", "1a", 0.6946, 0.318, 1.0157], ["Li", "1a", 0.0445, 0.6405, 0.3747], ["Ti", "1a", -0.0431, 0.3567, 0.6179], ["Ti", "1a", 0.2035, 0.0981, 0.6194], ["Ti", "1a", 0.285, 0.3971, 0.3735], ["Ti", "1a", 0.449, 0.8498, 0.6183], ["Ti", "1a", 0.5464, 0.145, 0.3906], ["Ti", "1a", 0.7107, 0.6037, 0.6191], ["Ti", "1a", 0.803, 0.8811, 0.3741], ["O", "1a", 0.0545, 0.1639, 0.4429], ["O", "1a", 0.1521, 0.4391, 0.2325], ["O", "1a", 0.0967, 0.272, 0.752], ["O", "1a", 0.2063, 0.5736, 0.5653], ["O", "1a", 0.3134, 0.9241, 0.4522], ["O", "1a", 0.3347, 1.0096, 0.7559], ["O", "1a", 0.3989, 0.2137, 0.2563], ["O", "1a", 0.4502, 0.3349, 0.5756], ["O", "1a", 0.5532, 0.6628, 0.4389], ["O", "1a", 0.6023, 0.7772, 0.7509], ["O", "1a", 0.6567, 0.9834, 0.2566], ["O", "1a", 0.6967, 0.0887, 0.5751], ["O", "1a", 0.7976, 0.4111, 0.4523], ["O", "1a", 0.8911, 0.7357, 0.233], ["O", "1a", 0.8667, 0.5418, 0.7556], ["O", "1a", 0.9388, 0.8413, 0.565]], "relaxed_in": "r²SCAN", "starting_structure": "a guess, made by putting other elements into another crystal's structure, and relaxing or resizing it with learned potentials"}, "values": {"band_gap_eV": 4.56, "gap_type": "indirect", "valence_top_at": "zone-boundary point k = (0, 0, 0.5)", "conduction_bottom_at": "near k = (0.21, 0.26, 0.16)", "least_direct_gap_eV": 4.6, "least_direct_gap_at": "zone-boundary point k = (0, 0, 0.5)", "band_gap_with_spin_orbit_eV": 4.55}, "ground_state": {"method": "r²SCAN", "program": "dft", "energy_above_hull_meV_per_atom": 0, "band_gap_eV": 3.36, "magnetic_order": "none"}, "notes_on_the_results": {"notes": ["The gap with spin–orbit coupling is HSE06's, less the 0.01 eV that the coupling takes from the gap in r²SCAN on this structure.", "The remaining notes are on the crystal's structure and ground state.", "The crystal's relaxation moved far from the starting structure."], "on_the_method": {"known_error": "In our tests on 35 oxides of early transition metals to which it gave over 4 eV, HSE06's gap was always wider than the measured one, mostly an edge of absorption, by 1.0 eV on average."}}, "run_times": {"this_property": ["HSE06 single point with band energies (27 atoms, 18 k-points, bands at 9 k-points): 1.9 min on 16 vCPUs (Intel Xeon).", "r²SCAN+SOC single point with band energies (27 atoms, 24 k-points, with a search for the band edges over many further k-points): 3.8 min on 16 vCPUs (Intel Xeon).", "Together these used 91 vCPU-minutes.", "Of these, the runs added for a study of the band edges with spin–orbit coupling (methods run: r²SCAN+SOC) used 61 vCPU-minutes.", "A calculation may also rest on runs that weren't added for it."]}}